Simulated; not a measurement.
{"formula": "Mg2Hg2SF6", "space_group": "Fd-3m", "property": "band gap", "method": {"name": "HSE06, without phonons or spin–orbit coupling, but for the values that name the coupling", "program": "dft", "known_error": "In our tests on crystals other than halides to which it gave 4 to 6 eV, HSE06 missed 14 measured band gaps by 0.4 eV on average, nearly always too narrow, and 28 edges of absorption by as much, either way."}, "notes": ["The change that spin–orbit coupling makes to the gap is from HSE06 made self-consistent with it."], "values": {"band_gap_eV": 4.32, "gap_type": "indirect", "valence_top_at": "L", "conduction_bottom_at": "Γ", "least_direct_gap_eV": 4.5, "least_direct_gap_at": "Γ", "band_gap_with_spin_orbit_eV": 4.19, "least_direct_gap_with_spin_orbit_eV": 4.29}, "structure": {"origin_choice": 2, "cell": {"a": 10.707}, "sites": [["Mg", "16c", 0, 0, 0], ["Hg", "16d", 0.5, 0.5, 0.5], ["S", "8b", 0.375, 0.375, 0.375], ["F", "48f", 0.3168, 0.125, 0.125]], "relaxed_in": "r²SCAN", "starting_structure": "a guess, made by putting other elements into another crystal's structure, and relaxing or resizing it with learned potentials"}, "ground_state": {"method": "r²SCAN", "program": "dft", "energy_above_hull_meV_per_atom": 0, "band_gap_eV": 3.22, "band_gap_with_spin_orbit_eV": 3.1, "magnetic_order": "none"}, "run_times": {"this_property": ["HSE06 single point with band energies, 2 runs (22 atoms, 16 k-points): 11 s (bands at 2 k-points) and 11 s (bands at 1 k-point) on 16 vCPUs.", "HSE06+SOC single point with band energies (22 atoms, 16 k-points, bands at 1 k-point): 64 s on 32 vCPUs (Intel Xeon).", "Together these used 40 vCPU-minutes."]}}